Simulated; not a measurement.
{"material": "amorphous Si₃₀Al₂₈Y₂₆Ta₁₆ oxide", "family": "silicate, aluminate and oxynitride glasses", "design": {"Al": 28, "Mg": 0, "Sr": 0, "La": 0, "Y": 26, "Sc": 0, "Ta": 16, "Ti": 0, "nitrogen": 0}, "nominal_atomic_percent": {"Si": 10.68, "Al": 9.96, "Y": 9.25, "Ta": 5.69, "O": 64.41}, "method": "One small cell of this glass, which a learned potential quenched from the melt. r²SCAN in the DFT code relaxed the atoms without spin, in a cell whose volume the potential had set, and HSE06 was run on the result. A gap lies between a cell's highest filled and lowest empty levels at Γ, so tail and defect states count. The formation energy is from the elements' crystals and O₂ and N₂ molecules, with no correction. The quench is many orders of magnitude faster than any real melt's, and the glass has no hydrogen or pores, so a deposited film may be denser or lighter. This composition may crystallise or unmix when it is really melted.", "check_against_measurements": "None of these values has been checked against measurements.", "atoms_in_the_cell": {"Al": 8, "O": 52, "Si": 9, "Ta": 4, "Y": 8}, "shows_crystalline_order": false, "formation_energy_ev_per_atom": -3.206, "r2scan_gap_ev": 3.9, "hse06_gap_ev": 5.075, "relaxation": {"converged": true, "steps": 23, "energy_change_ev": -0.227, "largest_force_left_ev_per_angstrom": 0.058}, "structure_from_the_learned_potential": {"cubic_cell_side_angstrom": 10.3, "positions_angstrom": {"Al": [[2.315, 3.455, 3.039], [2.285, 9.904, 6.217], [9.625, 4.243, 4.385], [9.796, 10.133, 2.645], [6.953, 10.045, 7.907], [4.532, 8.486, 8.417], [6.853, 6.143, 2.107], [5.286, 2.415, 5.44]], "O": [[8.862, 7.279, 7.763], [7.829, 0.195, 6.401], [5.176, 3.707, 4.263], [8.169, 5.569, 0.924], [3.439, 5.567, 5.005], [0.367, 6.057, 0.415], [5.714, 0.989, 1.511], [7.876, 7.113, 3.163], [6.623, 9.196, 4.279], [10.152, 8.423, 2.739], [4.883, 6.824, 8.965], [3.518, 9.677, 2.242], [8.877, 0.445, 4.043], [7.886, 9.32, 9.285], [9.365, 3.172, 5.861], [3.966, 1.923, 6.463], [4.407, 3.219, 10.095], [1.158, 0.371, 2.411], [3.244, 9.195, 7.47], [6.838, 5.786, 7.188], [0.998, 6.112, 5.959], [1.53, 2.025, 8.129], [5.981, 1.047, 8.509], [3.051, 1.892, 3.329], [3.447, 4.781, 2.603], [6.436, 3.015, 6.585], [1.598, 1.318, 5.849], [10.106, 5.775, 3.252], [8.207, 5.19, 5.054], [7.185, 2.628, 0.218], [0.272, 9.649, 9.83], [5.551, 6.389, 3.757], [4.654, 9.497, 9.951], [3.066, 1.143, 0.016], [2.433, 5.004, 9.563], [6.416, 1.454, 4.434], [8.895, 3.564, 2.883], [2.675, 9.717, 4.562], [9.301, 7.646, 5.154], [5.928, 4.667, 1.882], [2.346, 3.959, 6.729], [6.064, 7.28, 1.021], [2.705, 7.288, 0.397], [0.593, 9.389, 6.657], [1.218, 3.679, 1.737], [8.958, 1.27, 9.0], [9.797, 3.264, 0.119], [1.226, 7.153, 8.45], [8.463, 3.804, 8.397], [8.752, 0.195, 1.257], [6.106, 8.576, 7.481], [1.267, 4.04, 4.408]], "Si": [[2.049, 4.986, 5.54], [7.434, 0.209, 4.768], [4.519, 5.131, 3.807], [9.087, 10.177, 10.01], [2.592, 0.316, 3.228], [9.44, 7.267, 3.556], [8.481, 2.752, 9.624], [1.662, 6.405, 9.812], [2.45, 2.342, 6.807]], "Ta": [[7.759, 4.223, 6.684], [0.135, 7.553, 6.916], [4.991, 1.393, 10.088], [9.787, 4.727, 1.463]], "Y": [[9.916, 1.225, 6.795], [6.981, 7.219, 5.377], [7.1, 7.06, 9.113], [2.28, 9.461, 0.368], [5.575, 9.151, 2.029], [6.775, 2.771, 2.43], [4.371, 5.489, 0.354], [1.938, 2.957, 10.042]]}}, "structure_relaxed_by_dft": {"cubic_cell_side_angstrom": 10.3, "positions_angstrom": {"Al": [[2.404, 3.538, 3.019], [2.368, 9.894, 6.235], [9.583, 4.278, 4.287], [9.78, 10.223, 2.717], [6.942, 10.055, 7.97], [4.531, 8.394, 8.456], [7.011, 6.033, 1.991], [5.21, 2.551, 5.541]], "O": [[8.937, 7.547, 7.83], [7.774, 0.282, 6.451], [4.776, 4.0, 4.708], [8.291, 5.631, 0.795], [2.999, 5.939, 5.031], [0.455, 6.014, 0.21], [5.817, 0.828, 1.47], [7.776, 7.117, 3.144], [6.604, 9.291, 4.318], [10.01, 8.491, 2.711], [4.975, 6.727, 8.971], [3.524, 9.734, 2.226], [8.809, 0.54, 4.085], [7.82, 9.358, 9.427], [9.333, 3.133, 5.682], [3.941, 1.858, 6.545], [4.377, 3.033, 0.061], [1.167, 0.377, 2.529], [3.286, 9.143, 7.493], [7.099, 5.822, 7.259], [0.502, 5.778, 6.018], [1.458, 2.112, 8.068], [5.912, 1.008, 8.583], [3.094, 1.944, 3.276], [3.497, 4.936, 2.695], [6.41, 3.095, 6.682], [1.591, 1.309, 5.809], [10.049, 5.841, 3.16], [8.054, 5.107, 4.923], [7.326, 2.717, 0.114], [0.232, 9.484, 9.937], [5.315, 6.603, 4.007], [4.661, 9.368, 10.012], [2.971, 0.957, 10.115], [2.591, 4.909, 9.473], [6.358, 1.605, 4.48], [8.99, 3.578, 2.732], [2.849, 9.78, 4.593], [9.262, 7.639, 5.124], [6.088, 4.576, 2.007], [2.392, 3.95, 6.605], [6.025, 7.141, 1.058], [2.76, 7.219, 0.239], [0.66, 9.345, 6.588], [1.363, 3.797, 1.664], [9.063, 1.187, 9.015], [9.92, 3.269, 0.067], [1.361, 7.001, 8.229], [8.736, 3.566, 8.185], [8.82, 0.36, 1.294], [6.131, 8.558, 7.542], [1.226, 4.031, 4.31]], "Si": [[1.812, 4.98, 5.534], [7.362, 0.33, 4.822], [4.26, 5.394, 4.084], [9.105, 10.152, 10.079], [2.642, 0.365, 3.266], [9.354, 7.302, 3.518], [8.633, 2.71, 9.546], [1.788, 6.3, 9.629], [2.423, 2.345, 6.768]], "Ta": [[7.817, 4.208, 6.625], [0.117, 7.542, 6.866], [4.897, 1.18, 10.136], [9.917, 4.759, 1.36]], "Y": [[9.916, 1.303, 6.753], [6.928, 7.227, 5.386], [7.117, 7.095, 9.155], [2.239, 9.335, 0.454], [5.548, 9.007, 2.15], [6.954, 2.653, 2.257], [4.429, 5.405, 0.442], [2.014, 2.881, 10.031]]}}, "run_times": ["a learned potential's quench at 7 K/ps in LAMMPS, 4 melts to a run, 4 runs (399 to 402 atoms): 3,756 to 4,264 s each on 4 vCPUs (AMD EPYC).", "a learned potential's quench of 6 small cells in LAMMPS (79 atoms): 218 s on 4 vCPUs (AMD EPYC).", "r²SCAN relaxation, 6 runs (79 to 82 atoms): 21 to 111 s each on 16 vCPUs (AMD EPYC).", "r²SCAN single point, 6 runs (79 to 82 atoms): 6 to 21 s each on 16 vCPUs (AMD EPYC, Intel Xeon).", "HSE06 single point, 6 runs (79 to 82 atoms): 14 to 59 s each on 16 vCPUs (AMD EPYC, Intel Xeon)."]}